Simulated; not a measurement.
{"property": "local vibrational modes of a defect", "host": "zinc-blende GaAs", "formula": "GaAs", "defect": "Ga on a site of As paired with Si on a site of As", "symbol": "Ga_As–Si_As", "charge": "-1", "space_group_of_the_host": "F-43m", "series": ["Local modes of Si on a site of As paired with another defect, in zinc-blende GaAs", "Local modes of Ga_As–Si_As in zinc-blende GaAs, by charge", "Local modes of Ga_As–Si_As(-1) across hosts"], "method": "Every value is calculated by DFT, and not measured, in the plane-wave PAW program VASP 6.6.1, and is in the meta-GGA r²SCAN unless it's under another method's name. The cell has 64 sites, on the lattice of r²SCAN in our DFT code, with a shifted 2×2×2 k-mesh, a cutoff of 500 eV and the PAW files As_GW, Ga_d_GW and Si. Its charge has a uniform background, and its forces no correction for that. Each run began with a rough one in PBEsol, from neutral atoms, whose mismatch in charge can set off a BRMIX warning there. The form and spin that it starts from were the lowest at this charge in HSE06, in a search of many sites, shapes and spins in our DFT code, on an earlier build, in which this charge is stable for some Fermi levels. That leaves out states whose carrier spreads into the host's bands. Such a search misses a lower form in about 4% of cases. r²SCAN relaxed that start, and moved the light atom (Si#1) by ±0.02 Å along three axes. The other force constants began as the perfect supercell's in r²SCAN, with guessed springs for new bonds. Those that a local mode needs were then calculated, by further moves along it, until at least 95% of it lay along calculated moves. That analysis is by our own code. To compare methods, r²SCAN, the screened hybrid HSE06 and the GGAs PBEsol and RPBE were each set to relax the defect in a cell of 64 sites with one k-point, and to move it there along the highest of those modes, up to three (only the highest of a degenerate set), allowing for a small change in their shape. All keep that one lattice. Each method's own would change its values. There is no dispersion term, spin–orbit coupling, temperature or zero-point expansion of the lattice.", "lab_check": "For modes of heavier atoms, r²SCAN passed a check against 45 measured lines in semiconductors, with none in an oxide. It found no mode for one. Its harmonic values of the rest were 2.0% off on average and 9% at worst, and its changes between defects in one host were 8% off, with the right sign in 269 of the 270 that were over 3%. HSE06 was about 2% off, and PBEsol and RPBE 3 to 4% too low. Over both H and heavier atoms, 45 isotope shifts were 4.6% off. Most of the measured lines were read in abstracts, reviews and tables, and no mode in a gap of the host's bands was among them.", "known_error": "No larger cell was tried in this host. In silicon, a cell of this size with this k-mesh mostly gave wavenumbers up to 3% lower than one of 216 sites, and another structure for H beside Pt or Ag. Harder PAW files at 950 eV changed 115 defects' modes by 0.5% on average and 7% at most. Moving every atom changed three defects' by at most 0.2%. A mode near a band's edge can count as local in one cell and not in another, and one can be missed if it's weakly localised, above all in a gap, or if it lies mostly on a displaced neighbour. Under 1,000 cm⁻¹ HSE06's values, which come from its forces, are now and then rough. ", "definitions": "A local mode here lies outside the perfect crystal's phonon bands (over 1% above their top, or in a gap and 2.5% clear of them), and has at least 30% of its kinetic energy on the light atoms and their neighbours. The defect's other atoms may have modes of their own, which are given apart, and only where they were calculated and lie over 2% above the bands. The point group is that of the atoms within about 3 Å of the defect, to 0.05 Å. Modes that it makes degenerate are given as one, at their mean, since the cell's shape and its k-points can split them, and can lower the point group too. Wavenumbers are harmonic unless they're called anharmonic, and are for each element's commonest isotope. Whether a mode shows in infrared absorption or Raman scattering isn't calculated. A light atom's force constants and own wavenumbers are with every other atom held, along its three principal axes, and aren't lines of a spectrum. Its quartiles are those of the wavenumbers among which its kinetic energy along that axis is shared once all atoms move. Inside the host's bands these are rough, since they rest mostly on the perfect crystal's force constants, and are no sharp lines. A small v is a vacancy.", "notes": ["In the search r²SCAN preferred a somewhat different structure, so in r²SCAN this one may be metastable.", "In r²SCAN an empty level lies only 0.08 eV above a filled one of the same spin, which can soften its modes too much."], "structure_in_r²SCAN": {"shape": "One Si lies on a 4-fold site of As, with 4 Ga at 2.38 to 2.43 Å. One Ga lies on a 4-fold site of As, with 4 Ga at 2.38 to 2.56 Å. Those two atoms are 3.89 Å apart.", "point_group": "Cs", "atoms_Å": {"Si#1": "0.000 0.000 0.000", "Ga#2": "1.355 1.344 -1.422", "Ga#3": "1.355 -1.421 1.345", "Ga#4": "-1.524 1.319 1.322", "Ga#5": "-1.423 -1.394 -1.395", "Ga#6": "0.050 2.750 2.751"}, "largest_force_left_eV/Å": 0.01}, "electrons_in_r²SCAN": {"net_spin_μB": 0, "least_gap_within_one_spin_at_the_k_point_eV": 0.08, "energies_of_other_net_spins_above_it_unrelaxed_with_64_sites_and_one_k_point_eV": {"2 μB": 0.37}}, "top_of_the_host's_phonon_bands_in_r²SCAN": "285 cm⁻¹, from the force constants of a perfect cell of 216 sites. Those lack the long-range field of the longest longitudinal optical waves, which may lie higher, or in a gap. Without that field a gap among the optical bands can also close, and a mode in it then isn't listed.", "local_modes": [{"r²SCAN_wavenumber_cm⁻¹": 390, "degeneracy": 1, "lies": "37% above the host's phonon bands", "shares_of_its_kinetic_energy": {"Si#1": 0.79, "Ga#2": 0.1, "Ga#3": 0.1}, "moves_for_a_longest_of_1": {"Si#1": "0.00 -0.71 0.71", "Ga#2": "0.12 0.13 -0.14", "Ga#3": "-0.12 0.14 -0.13"}, "changes_of_bonds_with_those_moves": {"Si#1–Ga#3": -1.04, "Si#1–Ga#2": 1.05}, "direction_of_Si#1's_move": "0° from a ⟨110⟩ direction", "isotopes_in_r²SCAN": [{"change": "³⁰Si in place of ²⁸Si at Si#1", "wavenumber_cm⁻¹": 379, "shift_cm⁻¹": -10.4}], "by_method_with_64_sites_and_one_k_point_cm⁻¹": {"r²SCAN": 390, "HSE06": 398, "PBEsol": 378, "RPBE": 391}, "methods'_range_as_%_of_their_mean": 5.2}, {"r²SCAN_wavenumber_cm⁻¹": 374, "degeneracy": 1, "lies": "31% above the host's phonon bands", "shares_of_its_kinetic_energy": {"Si#1": 0.79, "Ga#3": 0.07, "Ga#2": 0.07, "Ga#4": 0.04, "Ga#5": 0.02}, "moves_for_a_longest_of_1": {"Si#1": "0.99 -0.08 -0.07", "Ga#2": "-0.12 -0.10 0.10", "Ga#3": "-0.12 0.10 -0.10", "Ga#4": "-0.11 0.06 0.06", "Ga#5": "-0.07 -0.06 -0.06"}, "changes_of_bonds_with_those_moves": {"Si#1–Ga#3": -0.76, "Si#1–Ga#2": -0.75, "Si#1–Ga#4": 0.85, "Si#1–Ga#5": 0.6}, "direction_of_Si#1's_move": "6° from a ⟨100⟩ direction", "isotopes_in_r²SCAN": [{"change": "³⁰Si in place of ²⁸Si at Si#1", "wavenumber_cm⁻¹": 364, "shift_cm⁻¹": -9.9}], "by_method_with_64_sites_and_one_k_point_cm⁻¹": {"r²SCAN": 378, "HSE06": 389, "PBEsol": 361, "RPBE": 375}, "methods'_range_as_%_of_their_mean": 7.4}, {"r²SCAN_wavenumber_cm⁻¹": 328, "degeneracy": 1, "lies": "15% above the host's phonon bands", "shares_of_its_kinetic_energy": {"Si#1": 0.75, "Ga#5": 0.12, "Ga#4": 0.1}, "moves_for_a_longest_of_1": {"Si#1": "0.10 0.70 0.70", "Ga#4": "0.19 -0.10 -0.09", "Ga#5": "-0.16 -0.14 -0.14"}, "changes_of_bonds_with_those_moves": {"Si#1–Ga#4": -0.93, "Si#1–Ga#5": 1.12}, "direction_of_Si#1's_move": "6° from a ⟨110⟩ direction", "isotopes_in_r²SCAN": [{"change": "³⁰Si in place of ²⁸Si at Si#1", "wavenumber_cm⁻¹": 319, "shift_cm⁻¹": -8.2}], "by_method_with_64_sites_and_one_k_point_cm⁻¹": {"r²SCAN": 314, "HSE06": 321, "PBEsol": 302, "RPBE": 313}, "methods'_range_as_%_of_their_mean": 6.0}], "light_atoms_in_r²SCAN": [{"atom": "Si#1", "neighbours_Å": {"Ga#3": 2.38, "Ga#2": 2.38, "Ga#4": 2.41, "Ga#5": 2.431}, "principal_axes": [{"axis": "-0.01 -0.71 0.71", "force_constant_eV/Å²": 12.8, "own_wavenumber_cm⁻¹": 353, "quartiles_cm⁻¹": [390, 390, 390]}, {"axis": "0.99 -0.10 -0.09", "force_constant_eV/Å²": 11.8, "own_wavenumber_cm⁻¹": 339, "quartiles_cm⁻¹": [370, 370, 370]}, {"axis": "0.13 0.70 0.70", "force_constant_eV/Å²": 8.87, "own_wavenumber_cm⁻¹": 294, "quartiles_cm⁻¹": [270, 330, 330]}]}], "bonds_by_method_with_64_sites_and_one_k_point_Å": {"mean from Si#1 to Ga#3, Ga#2, Ga#4 and Ga#5": {"r²SCAN": 2.409, "HSE06": 2.404, "PBEsol": 2.411, "RPBE": 2.405}}, "host_crystal": {"primitive_cell_Å": ["2.8340 -2.8341 0.0000", "-2.8340 0.0000 -2.8340", "2.8340 2.8341 0.0000"], "supercell_matrices": {"64 sites": [[2, 4, 2], [2, 0, 2], [2, 0, -2]]}}, "run_times": ["r²SCAN relaxation, force constants and local modes, in VASP, in the small cell, on a 2×2×2 k-mesh (64 atoms): 2,951 s on 32 vCPUs (AMD EPYC).", "r²SCAN relaxation and displacements, in VASP, in the small cell (64 atoms): 1,477 s on 16 vCPUs (AMD EPYC).", "HSE06 relaxation and displacements, in VASP, in the small cell (64 atoms): 3,266 s on 32 vCPUs (AMD EPYC).", "PBEsol relaxation and displacements, in VASP, in the small cell (64 atoms): 555 s on 16 vCPUs (AMD EPYC).", "RPBE relaxation and displacements, in VASP, in the small cell (64 atoms): 690 s on 16 vCPUs (AMD EPYC).", "r²SCAN single point at another spin, in VASP, in the small cell (64 atoms): 134 s on 32 vCPUs (AMD EPYC)."]}